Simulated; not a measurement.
{"reaction": "SiH3CH3 + H2 → SiH4 + CH4", "what": "Hydrogenolysis in the gas: one H of H2 takes the place of CH3 on Si, and that leaves with the other.", "about": "One reaction of two uncharged molecules in the gas. The first is a precursor for atomic layer or chemical vapour deposition, a fragment of one or the product of its earlier exchanges, and the other a co-reactant, etchant, by-product or radical that it may meet. Such reactions run where doses overlap, and are only analogues of those on a surface. The reaction was listed by rule, so the same pair may react faster in another way, and its molecules may never have been made. Each is taken as a monomer, though some, such as BH3 and many of Al's, dimerise. Formulas show which atoms are joined, and no multiple bonds.", "method": {"program": "PySCF 2.15.1, in Gaussian basis sets with density fitting. Elements beyond Kr have scalar-relativistic core potentials, and lighter ones no relativity.", "search": "The learned potential OrbMol-v2 searched each molecule's shapes, conformers and spins. It sought the path from random guesses with the bonds half made, and by drawing the free molecules together, and followed each saddle down on both sides. Isomers of one complex are taken to interconvert freely.", "structures": "The lowest few forms of each molecule and the lowest path's saddles were relaxed in ωB97X-D3(BJ), in def2-TZVP with def2-SVP on C and H. So were that path's intermediates, and the reactants' complex and the deepest one where the potential binds them by over 34 kJ/mol, in one whole spin. That functional also gave the harmonic vibrations (by finite differences), the dipoles, the Mayer bond orders and the Hirshfeld charges, whose free atoms are spherical, spin-restricted Hartree–Fock ones.", "energies": "Single points on those structures in def2-TZVPD, with no counterpoise correction. ωB97M-V is the main method, and each molecule has the spin that is lowest in it. Open shells are unrestricted, and so is a singlet saddle, pair's complex or molecule with a partly filled d shell, where ωB97X-D3(BJ) finds that lower. Those states were tested for stability only in that functional, from which the others start. The d⁰ molecules of Cr, Ru and Os were tested too, unless a doubt says otherwise, but are taken as open shells only where all four functionals prefer that by 8 kJ/mol or more, since exact exchange favours it. Other singlet molecules are restricted and untested. r²SCAN has no exact exchange, and usually puts barriers too low. Spin–orbit coupling is left out, but for the levels of free O, OH and halogen atoms, which are from separate first-order PBE0 runs in our DFT code.", "CCSD(T)": "On restricted Hartree–Fock orbitals with a frozen core, in def2-TZVPP, plus MP2's change on going to def2-QZVPP. It isn't extrapolated to a complete basis. Transition metals' outer s and p shells, and the d shells of Ga to Br and In to I, are correlated in these valence bases with no counterpoise correction, which overbinds their saddles and complexes (by up to 26 kJ/mol, or 39%, in a few tests in MP2).", "thermal_terms": "Ideal gases at 1 bar, of rigid rotors with unscaled harmonic vibrations, each in one conformer. The entropy of modes under about 100 cm⁻¹ is damped by Grimme's formula. All the methods share these terms.", "rates": "Transition-state theory from the free reactants over each saddle, with Eckart's tunnelling. That is in series with their meeting, as hard spheres 5 Å across, and with the products' parting, by detailed balance with such a meeting (or for a single product, with its falling apart at kT/h). They're forward rates, in the limit of high pressure, with any complex in a steady state. An error of 10 kJ/mol changes one eightfold at 300 °C. The shared entropies' error can be tenfold too, and isn't in the spread."}, "known_errors": ["Against measurements on small molecules, ωB97M-V missed three of our five marks. Its reaction enthalpies are off by 7 kJ/mol on average (8%) in 27 cases with no transition metal, which passed, and by 20 (24%) in 14 with one, which missed. Its 16 rates of abstraction are off threefold on average, which passed. Its 12 other rates are off twentyfold, and their changes between like cases by 106%, which missed. The worst are its only two of transition metals: Ti(NMe2)4 with NH3 is ten million times too slow, for no known reason, and Fe(CO)4 with H2, which changes spin, 20,000 times too fast. Its 20 activation energies are off by 7 kJ/mol (42%), which missed. In that order CCSD(T), which lacks that Ti case, is off by 6%, 16%, elevenfold, eightfold and 21%. Four more cases have no calculated rate. Nearly all the rates are of silanes and germanes, and none is of Mo, W, Ru, Rh or Ir, nor of an exchange between centres, a silylation, an addition to an oxo or a transfer of O.", "In 47 random cases with a rate, most of them small, a separate search from other random starts gave one over ten times higher in 1 (2%), by 300,000 times, and over ten times lower in 2.", "DFT refines only the potential's lowest saddle for a stage, unless that fails. "], "molecules": {"SiH3CH3": {"spin": "singlet", "reacting_bonds": ["Si–C 1.87 Å, order 1.10"], "charges_e": ["Si +0.31"], "dipole_D": 0.83, "symmetry_number": 3}, "H2": {"spin": "singlet", "reacting_bonds": ["H–H 0.76 Å, order 1.00"], "dipole_D": 0.0, "symmetry_number": 2}, "SiH4": {"spin": "singlet", "reacting_bonds": ["Si–H 1.48 Å, order 0.96"], "charges_e": ["Si +0.29"], "dipole_D": 0.0, "symmetry_number": 12}, "CH4": {"spin": "singlet", "reacting_bonds": ["H–C 1.10 Å, order 1.00"], "dipole_D": 0.0, "symmetry_number": 12}}, "reaction_enthalpy_at_298_K_kJ_mol": {"ωB97M-V": -16.7, "PW6B95-D3(BJ)": -18.6, "PBE0-D3(BJ)": -16.8, "r²SCAN-D4": -14.8, "CCSD(T)": -17.8, "range": "3.8 kJ/mol, 22% of their mean size", "signs": "agree"}, "of_which_zero_point_kJ_mol": 12.6, "reaction_entropy_at_298_K_J_mol_K": 5.4, "ωB97M-V_reaction_free_energy_at_1_bar_kJ_mol": {"100 °C": -18.6, "200 °C": -18.5, "300 °C": -18.0, "400 °C": -17.3}, "paths": [{"whole_spin": "singlet", "tries": 192, "path": "The lowest found. A lower one may exist.", "stages": [{"saddle_between": "the reactants' complex and the products' complex, by descents in DFT", "imaginary_mode_cm-1": "1667i", "enthalpy_over_the_free_reactants_at_298_K_kJ_mol": {"ωB97M-V": 305.1, "PW6B95-D3(BJ)": 299.4, "PBE0-D3(BJ)": 285.1, "r²SCAN-D4": 286.8, "CCSD(T)": 312.7, "range": "27.6 kJ/mol, 9% of their mean size", "signs": "agree"}, "of_which_zero_point_kJ_mol": 11.1, "entropy_at_298_K_J_mol_K": -110.2, "parting": ["Si–C 2.17 Å, order 0.57", "H–H 1.14 Å, order 0.33"], "forming": ["Si–H 1.72 Å, order 0.47", "H–C 1.35 Å, order 0.37"], "other_bonds_between_the_two": ["Si–H 1.64 Å, order 0.33"], "charge_on_the_first_reactants_atoms_e": 0.04, "structure_Å": "C 0.00 0.00 0.00; H -0.97 0.29 0.43; H 0.15 0.55 -0.95; H 0.82 0.26 0.68; Si -0.10 -2.11 0.50; H -1.38 -2.83 0.26; H 1.17 -2.86 0.62; H -0.30 -1.59 1.91; H 0.09 -1.10 -0.78; H 0.14 -2.16 -1.20"}]}], "rates": {"°C": [100, 200, 300, 400], "log10_rate_constant_cm3_per_molecule_and_s": {"ωB97M-V": [-53.5, -45.1, -39.4, -35.3], "PW6B95-D3(BJ)": [-52.7, -44.5, -38.8, -34.8], "PBE0-D3(BJ)": [-50.8, -42.9, -37.6, -33.7], "r²SCAN-D4": [-51.0, -43.1, -37.7, -33.9], "CCSD(T)": [-54.6, -45.9, -40.1, -35.9], "range": [3.8, 3.0, 2.5, 2.2]}, "ωB97M-V_log10_chance_per_collision": [-44.7, -36.4, -30.7, -26.6], "ωB97M-V_limited_at_300_°C_by": "a saddle", "ωB97M-V_tunnelling_factor_at_the_highest_saddle": [23.0, 4.1, 2.4, 1.8]}, "run_times": ["search over shapes, conformers and spins, with the learned potential OrbMol-v2, 4 runs (2 to 8 atoms): 9 to 14 s each on 4 vCPUs (Intel Xeon).", "ωB97X-D3(BJ) relaxations and vibrations, and single points in four functionals, in PySCF, 4 runs (2 to 8 atoms): 8 to 72 s each on 4 vCPUs (AMD EPYC).", "search for a reaction's path, with the learned potential OrbMol-v2, 2 runs (10 atoms): 233 to 385 s each on 16 vCPUs (AMD EPYC).", "ωB97X-D3(BJ) saddle search and vibrations, and single points in four functionals, in PySCF (10 atoms): 207 s on 4 vCPUs (AMD EPYC).", "CCSD(T) in a triple-zeta basis, and MP2 in that and a quadruple-zeta one, in PySCF, 5 runs (2 to 10 atoms): 4 to 79 s each on 4 vCPUs (AMD EPYC)."]}